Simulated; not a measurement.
{"formula": "CuCoZrS4", "space_group": "Imma", "property": "Seebeck coefficient against doping and temperature", "of": {"carriers": "holes"}, "method": {"name": "Boltzmann equation at a constant relaxation time, on r²SCAN's bands with spin–orbit coupling", "program": "The DFT code and BoltzTraP2 26.3.1", "known_error": "In our tests on 18 doped crystals with gaps under 1 eV in r²SCAN, it missed 76 measured coefficients by 24 μV/K in the median, and nine in ten by under 100."}, "notes": ["BoltzTraP2 interpolated the bands from 334 k-points that symmetry leaves distinct, and misses further points near the edges by about 3 meV.", "The undoped values hang on the gap, and the coefficient above all on the assumption that electrons and holes have the same relaxation time.", "Each mass is that of one parabolic band with as many holes and the same conductivity or Seebeck coefficient. Those are of the holes alone, and count the undoped crystal's own among them.", "The values without an axis are for grains of all orientations side by side.", "While one sign of carrier conducts, the coefficient depends on how the relaxation time changes with energy, and not on its length. The second set of values has scattering in proportion to the density of states, which in doped crystals missed measurements by more, nearly always falling short, and sometimes had the wrong sign.", "The highest power factor is sought among the dopings of 10¹⁷ to 10²¹ per cm³ that give the coefficient the carriers' own sign, and leave the Fermi level within 0.5 eV of the gap.", "Doping only moves the Fermi level in the static crystal's bands, which is crude at 10²¹ per cm³. Phonon drag and polarons are left out, and whether the crystal can be so doped or so heated isn't calculated.", "The remaining notes are on the crystal's structure and ground state.", "r²SCAN puts Cu's and Ag's filled d levels too high, so such a compound's gap is typically 0.6 to 1.1 eV too narrow, and can close."], "caution": "Some of these results are doubtful; see the notes after them.", "values": {"net_doping_per_cm3": [1e+18, 1e+19, 1e+20, 1e+21], "seebeck_coefficient_microvolt_per_K": {"300 K": [539, 400, 212, 66], "600 K": [-22, 116, 280, 120], "900 K": [-34, -15, 140, 154]}, "seebeck_coefficient_with_scattering_by_density_of_states_microvolt_per_K": {"300 K": [463, 327, 154, 31], "600 K": [-34, 78, 219, 65], "900 K": [-24, -10, 104, 94]}, "seebeck_coefficient_by_axis_microvolt_per_K": {"a": {"300 K": [552, 394, 207, 64], "600 K": [50, 177, 281, 120], "900 K": [12, 31, 172, 157]}, "b": {"300 K": [540, 419, 227, 67], "600 K": [-67, 75, 285, 120], "900 K": [-71, -52, 114, 155]}, "c": {"300 K": [513, 391, 207, 70], "600 K": [-78, 60, 275, 118], "900 K": [-61, -43, 113, 146]}}, "conductivity_over_relaxation_time_1e18_per_ohm_m_s": {"300 K": [0.031, 0.28, 2.8, 24], "600 K": [0.65, 0.68, 2.6, 22], "900 K": [3.1, 3.1, 3.6, 18]}, "conductivity_over_relaxation_time_by_axis_1e18_per_ohm_m_s": {"a": {"300 K": [0.046, 0.43, 4.2, 34], "600 K": [0.81, 0.9, 3.7, 30], "900 K": [3.9, 3.9, 4.9, 26]}, "b": {"300 K": [0.023, 0.21, 2.2, 22], "600 K": [0.6, 0.61, 2.1, 19], "900 K": [2.9, 2.9, 3.2, 16]}, "c": {"300 K": [0.023, 0.21, 2.0, 18], "600 K": [0.55, 0.55, 1.9, 16], "900 K": [2.5, 2.5, 2.7, 13]}}, "undoped_seebeck_coefficient_microvolt_per_K": {"300 K": -54, "600 K": -38, "900 K": -36}, "undoped_seebeck_coefficient_with_scattering_by_density_of_states_microvolt_per_K": {"300 K": -94, "600 K": -47, "900 K": -26}, "undoped_seebeck_coefficient_by_axis_microvolt_per_K": {"a": {"300 K": 91, "600 K": 34, "900 K": 10}, "b": {"300 K": -154, "600 K": -83, "900 K": -73}, "c": {"300 K": -158, "600 K": -93, "900 K": -63}}, "undoped_conductivity_over_relaxation_time_1e18_per_ohm_m_s": {"300 K": 0.012, "600 K": 0.65, "900 K": 3.1}, "undoped_conductivity_over_relaxation_time_by_axis_1e18_per_ohm_m_s": {"a": {"300 K": 0.014, "600 K": 0.8, "900 K": 3.9}, "b": {"300 K": 0.01, "600 K": 0.6, "900 K": 2.9}, "c": {"300 K": 0.01, "600 K": 0.55, "900 K": 2.5}}, "undoped_carriers_of_each_sign_per_cm3": {"300 K": 1.8e+17, "600 K": 1.2e+19, "900 K": 6.9e+19}, "fermi_level_below_the_valence_band_top_eV": {"300 K": [-0.11, -0.05, 0.02, 0.15], "600 K": [-0.15, -0.13, -0.04, 0.13], "900 K": [-0.15, -0.15, -0.1, 0.09]}, "conductivity_mass_in_electron_masses": {"300 K": [0.99, 0.99, 1.0, 1.2], "600 K": [1.1, 1.1, 1.1, 1.3], "900 K": [1.4, 1.4, 1.4, 1.6]}, "seebeck_mass_in_electron_masses": {"300 K": [2.2, 2.2, 2.3, 2.3], "600 K": [2.3, 2.3, 2.3, 2.2], "900 K": [2.2, 2.2, 2.2, 2.2]}, "highest_power_factor_over_relaxation_time_1e10_W_per_m_K2_s": {"300 K": 15, "600 K": 33, "900 K": 43}, "doping_at_that_power_factor_per_cm3": {"300 K": 3e+20, "600 K": 6e+20, "900 K": 9e+20}, "seebeck_coefficient_at_that_power_factor_microvolt_per_K": {"300 K": 138, "600 K": 159, "900 K": 159}, "gap_of_these_bands_eV": 0.31}, "structure": {"cell": {"a": 7.125, "b": 7.084, "c": 9.916}, "sites": [["Cu", "4e", 0, 0.25, 0.6193], ["Co", "4a", 0, 0, 0], ["Zr", "4c", 0.25, 0.25, 0.25], ["S", "8h", 0, -0.0029, 0.2359], ["S", "8i", 0.2181, 0.25, 0.9937]], "relaxed_in": "r²SCAN", "starting_structure": "a guess, made by putting other elements into a structure that a learned potential had relaxed, and scaling its cell"}, "ground_state": {"method": "r²SCAN", "program": "dft", "energy_above_hull_meV_per_atom": 71, "magnetic_order": "none"}, "notes_on_the_results": {"notes": ["The undoped crystal's own electrons and holes change the coefficient by 10 μV/K or more up to 10¹⁸ per cm³ at 300 K, up to 10²⁰ at 600 K and up to 10²⁰ at 900 K, and the second set's often at heavier doping and lower temperature too. Those values, of which some even have their sign reversed, hang on the gap, and on giving electrons and holes the same relaxation time. r²SCAN usually makes a gap too narrow.", "The bands have a gap of 0.31 eV, against a gap of 0.31 eV without spin–orbit coupling.", "Within 0.3 eV of their top, the valence bands have maxima at Γ (one valley, shared by 2 bands) and at Γ (one valley, 0.06 eV lower)."]}, "run_times": {"this_property": ["r²SCAN+SOC single point with band energies, 4 runs (14 atoms, 4×4×4 k-mesh): from 14 s (bands at 28 k-points) to 79 s (bands at 153 k-points) on 16 vCPUs (Intel Xeon), summing to 3.0 min.", "BoltzTraP2, band interpolation and Boltzmann transport (14 atoms, 12 bands, 334 irreducible k-points): 12 s on 4 vCPUs (Intel Xeon).", "BoltzTraP2, band interpolation and search for valleys (14 atoms, 12 bands, 334 irreducible k-points): 10 s on 4 vCPUs (Intel Xeon).", "Together these used 49 vCPU-minutes."]}}